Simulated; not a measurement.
{"title": "Ordered monolayers of R–COOH (R = octyl) on bare Mo(110)", "method": "Plane-wave PAW DFT in VASP 6.6.1, at 0 K with no vibrations. rev-vdW-DF2 relaxed the structures, and r²SCAN+rVV10, optB88-vdW and BEEF-vdW are single points on those. The three vdW-DFs use VASP's recommended PAW datasets at 500 eV, and r²SCAN+rVV10 harder ones at 600 eV. The single points have real-space projectors, a dipole correction and on a metal a finer mesh of k-points than the relaxations. Smearing is Gaussian, of 0.15 eV on a metal and otherwise 0.03, and energies are extrapolated to none. At each density, rigid molecules with extended chains were packed from random starts, the learned potential PET-MAD-S with D3 relaxed and varied the best of those, and DFT relaxed the lowest few. The free molecule is the lowest of up to four conformers, with its chain extended. A second search on the potential began from the lowest arrangements of the heads and their protons that it had found with ethyl tails.", "known_errors": "This kind of calculation missed our marks against measured monolayers, each of which was compared at its measured density, or else at the one with the lowest energy per molecule. For 33 layers the change of work function was off by 0.5 to 0.6 eV (69 to 87%, by the functional), mostly too negative, which is about as poor as guessing one value. Only 8 of those were measured from a clean face, and there rev-vdW-DF2 was off by 0.4 eV (56%). The tilts of 22 were off by 23° (109%), mostly too large. The thicknesses of 13 were off by 18%, and the densities of 18 by 19%, both mostly too small. The energies are unchecked. A second, harder search of 55 random layers found a packing over 0.1 eV lower for 3 of them, by up to 0.3 eV (16%). It moved their changes of work function, which depend strongly on the packing, by about 0.14 eV (12%) on average, and by up to 1.6 eV. Finer k-points moved 16 layers' energies by at most 0.02 eV (0.3% on average). The layer is a perfect crystal with at most three molecules in its cell, on a flat face. So small a cell can space the heads unevenly, which overstates a layer's crowding. A real layer has disordered chains, domains and pinholes, and may rebuild the face, as thiolates do on Cu, Ag and Au by binding adatoms. The search started from the stated form of the head, with acidic protons free to move, so another form may be lower. No barrier to forming the layer, or to its falling apart, was calculated. The energies leave out the entropy that a gas loses on binding, and any solvent, so they don't by themselves say which density forms. ", "face": {"name": "bare Mo(110)", "made": "The slab was cut from the bulk crystal, with 4 atomic layers. The lowest 2 are held at the bulk's places. It keeps the lattice constants of r²SCAN+rVV10, and was relaxed again in each layer's own cell."}, "molecule": {"formula": "C₉H₁₈O₂", "smiles": "OC(=O)CCCCCCCC", "R": "octyl"}, "equation": "R–COOH → RCOO* + ½ H₂", "notation": "* marks what is on the face, and a negative energy is downhill from the clean face and the gas. A tilt is from the face's normal, and the thickness runs from the clean face's highest atom to each molecule's highest, both other than H, and is averaged over the cell's molecules. The change of work function is that of the vacuum level over the face, against that under the slab.", "layers": [{"molecules_per_nm²": 4.77, "area_per_molecule_Å²": 21.0, "molecules_in_the_cell": 1, "k_points": "9×10", "energy_of_the_equation_per_molecule_eV": {"rev-vdW-DF2": -2.9, "r²SCAN+rVV10": -3.06, "optB88-vdW": -3.2, "BEEF-vdW": -2.15}, "energy_per_area_in_rev-vdW-DF2_eV_per_nm²": -13.8, "change_of_work_function_eV": {"rev-vdW-DF2": -0.91, "r²SCAN+rVV10": -0.94, "optB88-vdW": -0.84, "BEEF-vdW": -0.73}, "work_function_of_the_clean_slab_eV": {"rev-vdW-DF2": 4.83, "r²SCAN+rVV10": 4.76, "optB88-vdW": 4.84, "BEEF-vdW": 4.79}, "tilt_of_each_tail_degrees": [37], "thickness_Å": 10.2, "gauche_bonds_within_the_cell's_tails": 0, "each_molecule's_bonds_to_the_face_Å": ["O–Mo 2.14, O–Mo 2.14, O–Mo 2.17, O–Mo 2.22, C–Mo 2.37, C–Mo 2.54"], "packings_relaxed_with_the_potential": 218, "DFT's_other_packings_above_it_eV_per_molecule": [0.11], "notes_on_the_results": {"doubts": ["A carboxylate has bent over, and binds through its carbon too, with two single C–O bonds. Its dipole is unlike the upright form's."]}}, {"molecules_per_nm²": 4.09, "area_per_molecule_Å²": 24.5, "molecules_in_the_cell": 2, "k_points": "5×8", "energy_of_the_equation_per_molecule_eV": {"rev-vdW-DF2": -2.91, "r²SCAN+rVV10": -3.06, "optB88-vdW": -3.2, "BEEF-vdW": -2.18}, "energy_per_area_in_rev-vdW-DF2_eV_per_nm²": -11.9, "change_of_work_function_eV": {"rev-vdW-DF2": -0.81, "r²SCAN+rVV10": -0.85, "optB88-vdW": -0.74, "BEEF-vdW": -0.64}, "work_function_of_the_clean_slab_eV": {"rev-vdW-DF2": 4.84, "r²SCAN+rVV10": 4.77, "optB88-vdW": 4.85, "BEEF-vdW": 4.79}, "tilt_of_each_tail_degrees": [45, 47], "thickness_Å": 9.2, "gauche_bonds_within_the_cell's_tails": 0, "each_molecule's_bonds_to_the_face_Å": ["O–Mo 2.13, O–Mo 2.17, O–Mo 2.18, O–Mo 2.28, C–Mo 2.34, C–Mo 2.47", "O–Mo 2.15, O–Mo 2.16, O–Mo 2.18, O–Mo 2.19, C–Mo 2.28, C–Mo 2.64"], "packings_relaxed_with_the_potential": 238, "DFT's_other_packings_above_it_eV_per_molecule": [0.14, 0.15], "notes_on_the_results": {"doubts": ["A carboxylate has bent over, and binds through its carbon too, with two single C–O bonds. Its dipole is unlike the upright form's."]}}, {"molecules_per_nm²": 3.58, "area_per_molecule_Å²": 28.0, "molecules_in_the_cell": 1, "k_points": "8×8", "energy_of_the_equation_per_molecule_eV": {"rev-vdW-DF2": -2.99, "r²SCAN+rVV10": -3.15, "optB88-vdW": -3.26, "BEEF-vdW": -2.31}, "energy_per_area_in_rev-vdW-DF2_eV_per_nm²": -10.7, "change_of_work_function_eV": {"rev-vdW-DF2": -0.93, "r²SCAN+rVV10": -1.0, "optB88-vdW": -0.88, "BEEF-vdW": -0.77}, "work_function_of_the_clean_slab_eV": {"rev-vdW-DF2": 4.86, "r²SCAN+rVV10": 4.76, "optB88-vdW": 4.85, "BEEF-vdW": 4.79}, "tilt_of_each_tail_degrees": [52], "thickness_Å": 8.4, "gauche_bonds_within_the_cell's_tails": 0, "each_molecule's_bonds_to_the_face_Å": ["O–Mo 2.12, O–Mo 2.18, O–Mo 2.18, O–Mo 2.21, C–Mo 2.31, C–Mo 2.49"], "packings_relaxed_with_the_potential": 234, "DFT's_other_packings_above_it_eV_per_molecule": [0.03, 0.04, 0.05, 0.23], "notes_on_the_results": {"doubts": ["A carboxylate has bent over, and binds through its carbon too, with two single C–O bonds. Its dipole is unlike the upright form's."]}}], "between_the_densities": {"molecules_per_nm²_with_the_lowest_energy_per_molecule": {"rev-vdW-DF2": 3.58, "r²SCAN+rVV10": 3.58, "optB88-vdW": 3.58, "BEEF-vdW": 3.58}, "one_density_is_within_0.05_eV_of_the_lowest_in_every_method": true, "energy_of_each_added_molecule_eV": {"from 3.58 to 4.09 per nm²": {"rev-vdW-DF2": -2.4, "r²SCAN+rVV10": -2.4, "optB88-vdW": -2.8, "BEEF-vdW": -1.3}, "from 4.09 to 4.77 per nm²": {"rev-vdW-DF2": -2.8, "r²SCAN+rVV10": -3.1, "optB88-vdW": -3.2, "BEEF-vdW": -2.0}}, "note": "An added molecule's energy is a small difference between two layers, which magnifies their errors several times."}, "structure_of_one_layer": {"molecules_per_nm²": 4.77, "cell_Å": [[0.908, 5.134, 0.0], [-3.63, 2.567, 0.0], [0.0, 0.0, 36.0]], "atoms_Å": ["Mo -2.72 3.85 1.00 held", "Mo -1.82 5.13 3.22 held", "Mo -1.80 1.29 5.43", "Mo -0.93 2.53 7.80", "Mo 0.00 3.85 1.00 held", "Mo 0.00 0.00 3.22 held", "Mo -2.72 3.85 5.47", "Mo -1.88 5.15 7.59", "Mo -1.82 1.28 1.00 held", "Mo -0.91 2.57 3.22 held", "Mo -0.01 3.85 5.44", "Mo 0.01 -0.02 7.54", "O -1.66 3.95 9.34", "C -2.90 4.48 9.62", "O -3.98 3.67 9.33", "C -3.03 5.13 10.98", "C -1.90 6.02 11.47", "C -2.17 6.46 12.91", "C -1.06 7.30 13.55", "C -1.37 7.67 15.00", "C -0.28 8.51 15.67", "C -0.58 8.86 17.13", "C 0.51 9.70 17.79", "H -3.99 5.68 11.00", "H -3.15 4.28 11.69", "H -0.93 5.49 11.40", "H -1.81 6.91 10.81", "H -2.33 5.56 13.53", "H -3.12 7.02 12.95", "H -0.89 8.22 12.96", "H -0.11 6.74 13.51", "H -2.33 8.22 15.05", "H -1.53 6.74 15.59", "H 0.69 7.97 15.62", "H -0.13 9.44 15.10", "H -1.55 9.39 17.18", "H -0.73 7.92 17.70", "H 0.67 10.64 17.23", "H 1.47 9.16 17.80", "H 0.25 9.96 18.82"]}, "run_times": ["rev-vdW-DF2 relaxation of a molecule in VASP, with the learned potential PET-MAD-S choosing the steps, 2 runs (29 atoms): 282 to 550 s each on 32 vCPUs (AMD EPYC, Intel Xeon).", "single points of a molecule in VASP, in rev-vdW-DF2, optB88-vdW, BEEF-vdW (29 atoms): 417 s on 32 vCPUs (AMD EPYC).", "single points of a molecule in VASP, in r²SCAN+rVV10 (29 atoms): 352 s on 32 vCPUs (AMD EPYC).", "rev-vdW-DF2 relaxation of a molecule in VASP, with the learned potential PET-MAD-S choosing the steps (2 atoms): 160 s on 8 vCPUs (AMD EPYC).", "single points of a molecule in VASP, in rev-vdW-DF2, optB88-vdW, BEEF-vdW (2 atoms): 206 s on 8 vCPUs (AMD EPYC).", "single points of a molecule in VASP, in r²SCAN+rVV10 (2 atoms): 183 s on 8 vCPUs (AMD EPYC).", "search over packings with the learned potential PET-MAD-S and D3, 12 runs (22 to 44 atoms): 124 to 576 s each on 16 vCPUs (AMD EPYC, Intel Xeon).", "rev-vdW-DF2 relaxation in VASP, with the learned potential PET-MAD-S choosing the steps, 15 runs (12 to 44 atoms): 670 to 3,200 s each on 16 vCPUs (AMD EPYC, Intel Xeon).", "single points in VASP, in rev-vdW-DF2, optB88-vdW, BEEF-vdW, 8 runs (12 to 44 atoms): 1,662 to 3,677 s each on 16 vCPUs (AMD EPYC, Intel Xeon).", "single points in VASP, in r²SCAN+rVV10, 6 runs (12 to 84 atoms): 1,664 to 7,915 s each on 32 vCPUs (AMD EPYC, Intel Xeon).", "single points in VASP, in rev-vdW-DF2, with spin, 2 runs (40 to 44 atoms): 1,132 to 1,162 s each on 16 vCPUs (AMD EPYC).", "search over packings with the learned potential PET-MAD-S and D3, 6 runs (48 to 84 atoms): 302 to 1,290 s each on 32 vCPUs (AMD EPYC).", "rev-vdW-DF2 relaxation in VASP, with the learned potential PET-MAD-S choosing the steps, 3 runs (84 atoms): 5,344 to 9,337 s each on 32 vCPUs (AMD EPYC, Intel Xeon).", "single points in VASP, in rev-vdW-DF2, optB88-vdW, BEEF-vdW, 2 runs (84 atoms): 4,408 to 7,870 s each on 32 vCPUs (AMD EPYC, Intel Xeon).", "single points in VASP, in rev-vdW-DF2, with spin (84 atoms): 1,524 s on 32 vCPUs (AMD EPYC)."]}